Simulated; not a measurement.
{"material": "amorphous Si₇₈Al₂₂ oxide", "family": "silicate, aluminate and oxynitride glasses", "design": {"Al": 22, "Mg": 0, "Sr": 0, "La": 0, "Y": 0, "Sc": 0, "Ta": 0, "Ti": 0, "nitrogen": 0}, "nominal_atomic_percent": {"Si": 26.99, "Al": 7.61, "O": 65.4}, "method": "One small cell of this glass, which a learned potential quenched from the melt. r²SCAN in the DFT code relaxed the atoms without spin, in a cell whose volume the potential had set, and HSE06 was run on the result. A gap lies between a cell's highest filled and lowest empty levels at Γ, so tail and defect states count. The formation energy is from the elements' crystals and O₂ and N₂ molecules, with no correction. The quench is many orders of magnitude faster than any real melt's, and the glass has no hydrogen or pores, so a deposited film may be denser or lighter. This composition may crystallise or unmix when it is really melted.", "check_against_measurements": "None of these values has been checked against measurements.", "atoms_in_the_cell": {"Al": 6, "O": 53, "Si": 22}, "shows_crystalline_order": false, "formation_energy_ev_per_atom": -2.922, "r2scan_gap_ev": 4.936, "hse06_gap_ev": 6.03, "relaxation": {"converged": true, "steps": 7, "energy_change_ev": -0.076, "largest_force_left_ev_per_angstrom": 0.043}, "structure_from_the_learned_potential": {"cubic_cell_side_angstrom": 10.615, "positions_angstrom": {"Al": [[9.301, 1.891, 10.413], [6.204, 5.299, 10.242], [3.584, 4.998, 9.114], [6.26, 2.604, 8.276], [5.617, 7.376, 8.16], [6.125, 0.038, 9.276]], "O": [[8.028, 1.618, 5.507], [8.73, 2.563, 1.732], [8.324, 3.832, 6.564], [0.726, 7.383, 7.798], [5.968, 2.612, 1.392], [8.147, 9.735, 6.367], [0.767, 5.421, 6.093], [5.123, 5.765, 8.766], [2.049, 0.009, 1.796], [6.941, 0.932, 7.834], [10.432, 9.294, 1.797], [6.613, 8.185, 2.138], [9.395, 7.263, 6.138], [2.953, 3.529, 8.389], [2.879, 4.526, 4.557], [8.634, 8.197, 0.32], [7.016, 4.939, 1.204], [10.603, 1.19, 2.769], [9.761, 3.087, 4.322], [4.86, 2.525, 4.27], [5.125, 9.449, 8.318], [2.49, 6.324, 9.449], [5.906, 0.278, 5.305], [0.134, 3.968, 2.057], [8.849, 5.589, 3.011], [9.412, 2.885, 9.006], [7.181, 7.562, 7.448], [7.374, 7.989, 4.693], [6.412, 9.652, 0.004], [2.759, 2.351, 5.936], [2.614, 8.956, 8.67], [0.672, 8.247, 10.195], [2.492, 2.212, 3.294], [3.384, 0.815, 7.92], [7.177, 4.049, 8.912], [4.809, 8.136, 4.192], [4.367, 0.362, 2.991], [7.724, 1.162, 0.102], [3.416, 9.427, 6.148], [6.398, 7.106, 10.208], [0.846, 5.939, 3.575], [6.904, 0.965, 2.974], [9.587, 5.415, 8.107], [5.058, 2.797, 7.106], [4.619, 4.173, 10.484], [3.517, 1.898, 0.899], [5.401, 1.74, 9.635], [10.484, 6.574, 1.286], [7.348, 3.751, 3.904], [2.566, 7.118, 5.064], [4.584, 7.238, 6.747], [6.209, 5.994, 3.47], [10.614, 0.879, 0.209]], "Si": [[4.802, 2.614, 0.298], [10.049, 2.69, 2.782], [7.324, 5.022, 2.802], [3.505, 2.384, 7.381], [3.872, 7.96, 5.526], [10.189, 8.069, 0.741], [7.019, 8.282, 0.552], [0.451, 0.155, 1.581], [6.235, 7.607, 3.617], [1.796, 5.722, 4.85], [3.599, 9.823, 7.724], [7.245, 0.437, 6.242], [5.525, 1.055, 3.911], [8.313, 3.147, 5.076], [7.287, 1.719, 1.592], [7.995, 8.098, 6.189], [10.377, 5.523, 2.485], [3.112, 1.105, 2.268], [10.405, 6.35, 7.023], [3.279, 2.945, 4.524], [1.68, 7.672, 9.061], [8.708, 4.066, 8.151]]}}, "structure_relaxed_by_dft": {"cubic_cell_side_angstrom": 10.615, "positions_angstrom": {"Al": [[9.333, 1.873, 10.371], [6.173, 5.31, 10.257], [3.559, 4.989, 9.102], [6.255, 2.605, 8.266], [5.61, 7.356, 8.133], [6.098, 0.013, 9.249]], "O": [[8.015, 1.623, 5.484], [8.731, 2.592, 1.762], [8.334, 3.834, 6.561], [0.71, 7.404, 7.791], [5.964, 2.578, 1.389], [8.132, 9.725, 6.38], [0.76, 5.42, 6.117], [5.116, 5.754, 8.771], [2.049, 0.012, 1.811], [6.926, 0.935, 7.815], [10.442, 9.304, 1.795], [6.619, 8.208, 2.148], [9.382, 7.256, 6.124], [2.928, 3.514, 8.389], [2.864, 4.521, 4.575], [8.648, 8.163, 0.36], [6.999, 4.938, 1.213], [10.606, 1.202, 2.789], [9.764, 3.113, 4.334], [4.863, 2.522, 4.273], [5.109, 9.446, 8.298], [2.476, 6.319, 9.431], [5.905, 0.269, 5.283], [0.16, 3.973, 2.081], [8.846, 5.596, 2.99], [9.436, 2.885, 8.978], [7.194, 7.554, 7.477], [7.327, 7.977, 4.722], [6.465, 9.646, 10.585], [2.766, 2.338, 5.935], [2.622, 8.93, 8.655], [0.675, 8.26, 10.194], [2.519, 2.223, 3.287], [3.379, 0.811, 7.924], [7.187, 4.037, 8.896], [4.778, 8.135, 4.168], [4.391, 0.37, 2.962], [7.763, 1.176, 0.112], [3.418, 9.427, 6.137], [6.389, 7.098, 10.244], [0.831, 5.951, 3.606], [6.932, 0.976, 2.978], [9.576, 5.432, 8.116], [5.04, 2.809, 7.118], [4.623, 4.151, 10.47], [3.511, 1.886, 0.882], [5.405, 1.723, 9.626], [10.53, 6.576, 1.294], [7.337, 3.778, 3.926], [2.556, 7.109, 5.101], [4.601, 7.232, 6.72], [6.198, 6.008, 3.459], [0.025, 0.894, 0.228]], "Si": [[4.801, 2.595, 0.29], [10.051, 2.706, 2.797], [7.318, 5.043, 2.803], [3.493, 2.375, 7.386], [3.867, 7.962, 5.52], [10.211, 8.066, 0.754], [7.034, 8.273, 0.565], [0.453, 0.165, 1.606], [6.212, 7.619, 3.614], [1.787, 5.721, 4.874], [3.58, 9.822, 7.708], [7.24, 0.428, 6.219], [5.536, 1.064, 3.892], [8.318, 3.153, 5.076], [7.314, 1.731, 1.589], [7.982, 8.085, 6.196], [10.386, 5.529, 2.496], [3.12, 1.108, 2.266], [10.396, 6.365, 7.021], [3.282, 2.948, 4.534], [1.671, 7.669, 9.055], [8.715, 4.072, 8.145]]}}, "run_times": ["a learned potential's quench at 7 K/ps in LAMMPS, 4 melts to a run, 4 runs (399 to 401 atoms): 3,013 to 4,747 s each on 4 vCPUs (AMD EPYC).", "a learned potential's quench of 6 small cells in LAMMPS (81 atoms): 221 s on 4 vCPUs (AMD EPYC).", "r²SCAN relaxation, 6 runs (78 to 81 atoms): 23 to 43 s each on 16 vCPUs (AMD EPYC).", "r²SCAN single point, 6 runs (78 to 81 atoms): 6 to 9 s each on 16 vCPUs (AMD EPYC).", "HSE06 single point, 6 runs (78 to 81 atoms): 12 to 26 s each on 16 vCPUs (AMD EPYC)."]}